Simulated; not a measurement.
{"formula": "Mn4P6N12S", "space_group": "I-43m", "property": "surface energy and band edges", "of": {"face": "(1 0 0)", "terminations": ["2 Mn, with 4 N at 0.20 Å beneath it as cut", "2 P, with 2 Mn at 0.69 Å beneath it as cut"]}, "method": {"name": "r²SCAN on a slab, with HSE06 for the band edges that are marked so", "program": "dft"}, "notes": ["The cut breaks 5.8 Mn–N (2.11 Å) and 5.8 P–N (1.63 Å) bonds per nm², for the two new faces together.", "The slab's two sides differ, so its energy and stress are their means, and any pair of numbers is in the order of the terminations.", "The slab is bare and stoichiometric. A learned potential (PET-OMat) chose its cut and starting positions, from which r²SCAN relaxed it, with its middle held.", "The remaining notes are on the crystal's structure and ground state.", "r²SCAN can choose the wrong magnetic order, or give one to a crystal that really has none."], "caution": "Some of these results are doubtful; see the notes after them.", "structure": {"cell": {"a": 8.31}, "sites": [["Mn", "8c", 0.1669, 0.1669, 0.1669], ["P", "12d", 0.25, 0.5, 0], ["N", "24g", 0.1424, 0.1424, 0.4182], ["S", "2a", 0, 0, 0]], "relaxed_in": "r²SCAN", "starting_structure": "a guess, made by putting other elements into another crystal's structure, and relaxing or resizing it with learned potentials", "slab": {"atoms": 115, "thickness_A": 20.8, "surface_cell": {"a": 8.31, "b": 8.31, "gamma": 90.0}}}, "values": {"mean_surface_energy_J_per_m2": null, "ionisation_energy_eV": null, "electron_affinity_eV": null}, "ground_state": {"method": "r²SCAN", "program": "dft", "energy_above_hull_meV_per_atom": 0, "magnetic_order": "antiferromagnetic"}, "notes_on_the_results": {"notes": ["The slab, or the cell that it's set against, may not have kept the crystal's state of spins and orbitals, since the slab has under a quarter of that cell's gap. So its figures are unreliable, and none is given as a value.", "The remaining notes are on the crystal's structure and ground state.", "Without a U, the gap in r²SCAN of a compound with moments on an open d shell can be several times too narrow."], "on_the_method": {"known_error": "None applies, since it gives no value."}}, "run_times": {"this_property": ["The learned potential PET-OMat, first guess at the structure, which DFT may not use (23 atoms): 9 s on 4 vCPUs (Intel Xeon).", "The learned potential PET-OMat, screening and relaxations of candidate slabs, 4 runs: from 80 s (at most 96 atoms, 1 face) to 7.5 min (at most 200 atoms, 4 faces) on 16 vCPUs, summing to 19 min.", "r²SCAN single point, 20 runs (spin-polarised): from 26 s (23 atoms, 96 k-points) to 25 min (138 atoms, 40 k-points, cell with vacuum) on 16 vCPUs, summing to 81 min.", "r²SCAN single point, 3 runs (23 atoms, spin-polarised): from 27 s (54 k-points) to 33 s (45 k-points) on 4 vCPUs (AMD EPYC), summing to 87 s.", "r²SCAN relaxation in a fixed cell, 7 runs (spin-polarised, cell with vacuum): from 69 s (69 atoms, 4 k-points, 11 steps) to 5.0 min (138 atoms, 8 k-points, 8 steps) on 16 vCPUs (AMD EPYC), summing to 18 min.", "r²SCAN single point with band energies, 2 runs (spin-polarised, cell with vacuum): 2.5 min (69 atoms, 16 k-points, bands at 20 k-points) and 6.2 min (138 atoms, 12 k-points, bands at 14 k-points) on 16 vCPUs (AMD EPYC).", "r²SCAN single point with band energies (23 atoms, 3×3×3 k-mesh, bands at 1 k-point, spin-polarised): 13 s on 4 vCPUs (AMD EPYC).", "HSE06 single point with band energies (23 atoms, 3×3×3 k-mesh, bands at 3 k-points, spin-polarised): 47 s on 16 vCPUs (AMD EPYC).", "HSE06 single point, 3 runs (spin-polarised, cell with vacuum): from 3.1 min (46 atoms, 9 k-points) to 13 min (92 atoms, 6 k-points) on 16 vCPUs (AMD EPYC), summing to 25 min.", "Together these used 41 vCPU-hours.", "These runs were for 4 cuts of its faces together."]}}